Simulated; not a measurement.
{"title": "F dissolved in Ta₂N, between its sites and at its vacancies", "series": ["F in conducting nitrides, at vacancies", "F in conducting nitrides, between the sites", "Light impurities in Ta₂N, at N vacancies", "Light impurities in Ta₂N, at Ta vacancies", "Light impurities in Ta₂N, between the sites"], "method": "Plane-wave PAW DFT in VASP 6.6.1, in a neutral periodic cell of the ideal crystal, of fixed size, with no spin–orbit coupling. The supercells have no spin, though PBEsol tested the guest's main structures for a moment. The learned potentials PET-OMat-S 1.0 and PET-MAD-S 1.6 proposed structures and shaped the optimiser's steps, and give none of the values. r²SCAN relaxed them with quicker settings: a coarse 2×2×2 k-mesh, a smearing of 0.2 eV, a cutoff of 400 eV, and softer PAW datasets, some with fewer semicore shells. Those also gave the guest's force constants, by central differences with the host held still. Its final energies are single points at 500 eV, with the recommended or harder datasets, on a 5×5×5 mesh in the coarse mesh's density (Harris's energy), extrapolated from a smearing of 0.1 eV to none. For those each structure was given any symmetry that it had within 0.1 Å, and stretched to those datasets' lattice, which was relaxed at 800 eV. r²SCAN+rVV10, PBEsol and RPBE gave single points at those structures on the coarse mesh, stretched to each one's own lattice (for r²SCAN+rVV10 only to first order, by the pressure), and take r²SCAN's correction for the mesh and its force constants. Each relaxed its own gases and elements.", "search": "Each potential relaxed the guest from starts all over the crystal and within 2.8 Å of each vacancy, and shook the lowest forms. Forms with a neighbour of another element in the vacancy, and the guest at that neighbour's site, were also sought. r²SCAN screened the unlike low ones by single points, and relaxed the likeliest. A lower form can be missed, and the guest meets no other defect or guest. Twenty random cases were searched again, harder and from another seed but with the same potentials. They gave no lower interstitial, and one trap that was 0.04 eV lower. ", "definitions": "A solution energy is that of putting one guest atom in the crystal, in the lowest form found, and is positive where that costs energy. It's static unless it has the zero-point energies, of the guest and the gas alone. At a vacancy the guest may take the empty site or lie beside it, and the removed atom joins its own pure element (N₂ gas; body-centred cubic Ta), so those energies are lower in a crystal that is poor in that element, and the sites are not for one equilibrium. A binding energy is that gained when an interstitial guest meets a vacancy that is already there. A solubility is the guests per host atom in equilibrium with 1 bar of each named gas, for an ideal gas and guests that don't meet. Above about −2 it only says how far the guest's activity must fall for the solution to be dilute, and any compound that the guest forms with the host would cap it. Values at a temperature count the guest's own harmonic vibrations and its equivalent places, but not the host's vibrations, expansion, melting or changes of phase, which can be worth a decade or two. A relaxation volume is the defect's swelling of the crystal at a fixed shape: the rise in the cell's pressure times its volume, over the bulk modulus for an even scaling of the perfect crystal. A free crystal's can differ much where the crystal is anisotropic or its atoms shift under pressure, and a small one even in sign. The strain energy is roughly what the even swelling would release, and hasn't been taken off.", "known_errors": "We found no sound measurement for this sort of guest and host, so these values are unchecked. In tests, a still finer mesh moved solution and binding energies by up to 0.07 eV (6%) in eight cases, harder datasets at 600 eV by up to 0.04 eV (1%) in six, and a self-consistent density moved five solution energies by up to 0.03 eV (1%). Seventeen metals' vacancies were within 3% of a second program's. The fine mesh's own correction can be 0.6 eV (20 to 60%), so the other methods, which borrow it, aren't wholly independent. The cell's size wasn't tested. Relaxation volumes come from the coarse mesh, and were up to 12% off for five interstitials, and probably about 20% for copper's vacancy, though one doubtful test gave 50%.", "host": {"name": "Ta₂N", "structure": "ε-Fe₂N type, a hexagonal metal with half its octahedral holes filled", "space_group": "P-31m (162)", "r²SCAN lattice constants, Å": [5.297, 5.297, 4.936], "r²SCAN bulk modulus, under a uniform stretch with no relaxation, GPa": 302, "supercell": "108 sites, about 12 Å or more from their images", "formation energy, eV per atom": {"r²SCAN": -1.01, "r²SCAN+rVV10": -1.06, "PBEsol": -1.05, "RPBE": -0.78}, "r²SCAN mean Bader charges, e": {"Ta": 0.9, "N": -1.81}}, "forms": {"as an interstitial": {"solution energy, eV": {"from F₂ gas": {"static": {"r²SCAN": -0.44, "r²SCAN+rVV10": -0.53, "PBEsol": -0.07, "RPBE": 0.31}, "with zero-point energies": {"r²SCAN": -0.38, "r²SCAN+rVV10": -0.47, "PBEsol": -0.01, "RPBE": 0.38}}, "from HF, leaving H₂": {"static": {"r²SCAN": 2.38, "r²SCAN+rVV10": 2.3, "PBEsol": 2.73, "RPBE": 3.01}, "with zero-point energies": {"r²SCAN": 2.36, "r²SCAN+rVV10": 2.27, "PBEsol": 2.71, "RPBE": 2.99}}}, "agreement": "r²SCAN, r²SCAN+rVV10, PBEsol and RPBE put the static solution energy from F₂ gas from -0.53 to 0.31 eV, a spread of 191% of r²SCAN's value, and differ on its sign.", "log₁₀ of the solubility in this form": {"under F₂": {"100 °C": {"r²SCAN": 0.5, "r²SCAN+rVV10": 1.6, "PBEsol": -4.5, "RPBE": -9.7}, "400 °C": {"r²SCAN": -1.9, "r²SCAN+rVV10": -1.3, "PBEsol": -4.7, "RPBE": -7.6}, "800 °C": {"r²SCAN": -3.0, "r²SCAN+rVV10": -2.6, "PBEsol": -4.7, "RPBE": -6.5}}, "under HF and H₂": {"100 °C": {"r²SCAN": -36.9, "r²SCAN+rVV10": -35.7, "PBEsol": -41.6, "RPBE": -45.4}, "400 °C": {"r²SCAN": -22.8, "r²SCAN+rVV10": -22.1, "PBEsol": -25.4, "RPBE": -27.5}, "800 °C": {"r²SCAN": -16.2, "r²SCAN+rVV10": -15.8, "PBEsol": -17.8, "RPBE": -19.1}}}, "r²SCAN's lowest form": {"form": "The guest lies 1.57 Å from the nearest site, which is one of Ta.", "guest's nearest atoms' distances, Å": {"Ta": [2.04, 2.07, 2.13, 2.13], "N": [2.24, 2.45, 2.45]}, "guest's Bader charge, e": -0.83, "guest's Bader volume, Å³": 7.5, "quanta of the guest's vibrations, meV": [50, 55, 81], "relaxation volume, Å³": 8.2, "strain energy of the fixed cell, eV": 0.04, "atoms around the guest (x y z from it, Å)": "Ta 1.86 0.00 -0.83; Ta -0.37 0.00 2.04; Ta -1.26 -1.62 -0.57; Ta -1.26 1.62 -0.57; N -2.13 0.00 0.68; N 0.56 1.52 -1.83; N 0.56 -1.52 -1.83; Ta -0.31 0.00 -3.10; Ta 2.33 -1.51 1.84; Ta 2.33 1.51 1.84; N 3.30 0.00 0.66; Ta 1.45 3.04 -0.58; Ta 1.45 -3.04 -0.58"}}, "at the N vacancy": {"site": "N has 2 kinds of site, and its lowest vacancy found is on the Wyckoff site 2d alone, and on the site 1a with the guest, so the binding energy includes that move.", "lone vacancy's formation energy, eV": {"r²SCAN": 3.34, "r²SCAN+rVV10": 3.51, "PBEsol": 3.45, "RPBE": 2.59}, "solution energy, with the making of the vacancy, eV": {"from F₂ gas": {"static": {"r²SCAN": 2.0, "r²SCAN+rVV10": 2.1, "PBEsol": 2.59, "RPBE": 2.07}, "with zero-point energies": {"r²SCAN": 2.06, "r²SCAN+rVV10": 2.16, "PBEsol": 2.65, "RPBE": 2.13}}, "from HF, leaving H₂": {"static": {"r²SCAN": 4.83, "r²SCAN+rVV10": 4.92, "PBEsol": 5.39, "RPBE": 4.77}, "with zero-point energies": {"r²SCAN": 4.8, "r²SCAN+rVV10": 4.89, "PBEsol": 5.37, "RPBE": 4.75}}}, "binding energy, eV": {"static": {"r²SCAN": 0.9, "r²SCAN+rVV10": 0.89, "PBEsol": 0.79, "RPBE": 0.83}, "with zero-point energies": {"r²SCAN": 0.9, "r²SCAN+rVV10": 0.89, "PBEsol": 0.79, "RPBE": 0.83}}, "agreement": "r²SCAN, r²SCAN+rVV10, PBEsol and RPBE put the static binding energy from 0.79 to 0.90 eV, a spread of 12% of r²SCAN's value.", "log₁₀ of the vacancies per host atom that would trap half of the guests": {"100 °C": {"r²SCAN": -12.8, "r²SCAN+rVV10": -12.7, "PBEsol": -11.3, "RPBE": -11.8}, "400 °C": {"r²SCAN": -7.4, "r²SCAN+rVV10": -7.3, "PBEsol": -6.5, "RPBE": -6.8}, "800 °C": {"r²SCAN": -4.9, "r²SCAN+rVV10": -4.8, "PBEsol": -4.3, "RPBE": -4.5}}, "in r²SCAN": {"form": "The guest lies 1.83 Å from the nearest site, which is one of Ta. Site with no atom of its own within 0.7 Å: N (1.9 Å from the guest).", "guest's nearest atoms' distances, Å": {"Ta": [2.06, 2.08, 2.08, 2.14], "N": [2.5, 2.5]}, "guest's Bader charge, e": -0.85, "guest's Bader volume, Å³": 7.8, "quanta of the guest's vibrations, meV": [56, 64, 64], "relaxation volume, Å³": 6.7, "strain energy of the fixed cell, eV": 0.03, "atoms around the guest (x y z from it, Å)": "Ta 0.07 0.00 -2.06; Ta 1.01 -1.72 0.57; Ta 1.01 1.72 0.57; Ta -2.01 0.00 0.74; N -0.82 -1.51 1.82; N -0.82 1.51 1.82; Ta 0.02 0.00 3.11; Ta -2.61 1.52 -1.84"}}, "at the Ta vacancy": {"lone vacancy's formation energy, eV": {"r²SCAN": 2.47, "r²SCAN+rVV10": 2.65, "PBEsol": 2.73, "RPBE": 2.2}, "solution energy, with the making of the vacancy, eV": {"from F₂ gas": {"static": {"r²SCAN": -0.48, "r²SCAN+rVV10": -0.43, "PBEsol": 0.02, "RPBE": -0.05}, "with zero-point energies": {"r²SCAN": -0.45, "r²SCAN+rVV10": -0.39, "PBEsol": 0.06, "RPBE": -0.01}}, "from HF, leaving H₂": {"static": {"r²SCAN": 2.34, "r²SCAN+rVV10": 2.39, "PBEsol": 2.82, "RPBE": 2.65}, "with zero-point energies": {"r²SCAN": 2.29, "r²SCAN+rVV10": 2.34, "PBEsol": 2.78, "RPBE": 2.61}}}, "binding energy, eV": {"static": {"r²SCAN": 2.51, "r²SCAN+rVV10": 2.56, "PBEsol": 2.64, "RPBE": 2.56}, "with zero-point energies": {"r²SCAN": 2.54, "r²SCAN+rVV10": 2.58, "PBEsol": 2.66, "RPBE": 2.59}}, "agreement": "r²SCAN, r²SCAN+rVV10, PBEsol and RPBE put the static binding energy from 2.51 to 2.64 eV, a spread of 5% of r²SCAN's value.", "log₁₀ of the vacancies per host atom that would trap half of the guests": {"100 °C": {"r²SCAN": -34.6, "r²SCAN+rVV10": -35.3, "PBEsol": -36.3, "RPBE": -35.3}, "400 °C": {"r²SCAN": -19.4, "r²SCAN+rVV10": -19.8, "PBEsol": -20.4, "RPBE": -19.8}, "800 °C": {"r²SCAN": -12.4, "r²SCAN+rVV10": -12.6, "PBEsol": -13.0, "RPBE": -12.7}}, "in r²SCAN": {"form": "The guest lies 1.25 Å from the nearest site, which is one of Ta. Site with no atom of its own within 0.7 Å: Ta (1.3 Å from the guest).", "guest's nearest atoms' distances, Å": {"Ta": [2.09, 2.22, 2.22], "N": [2.45, 2.49, 2.49]}, "guest's Bader charge, e": -0.79, "guest's Bader volume, Å³": 9.5, "quanta of the guest's vibrations, meV": [36, 38, 58], "relaxation volume, Å³": -1.0, "strain energy of the fixed cell, eV": 0.0, "atoms around the guest (x y z from it, Å)": "Ta 0.33 -0.58 1.98; Ta -0.61 -2.04 -0.63; Ta 2.07 -0.49 -0.63; N 1.19 -2.06 0.62; N 1.27 0.98 -1.90; N -1.49 -0.61 -1.90; N -1.43 2.48 0.65; Ta 0.32 2.48 1.82; Ta -2.31 0.96 1.82; Ta 0.32 -0.55 -3.05; Ta -3.21 -0.58 -0.61; Ta 2.11 2.49 -0.61"}}}, "run_times": ["a perfect crystal, relaxed in r²SCAN in VASP, 3 runs (1 to 9 atoms): 60 to 1,404 s each on 32 vCPUs (AMD EPYC, Intel Xeon).", "a perfect crystal, relaxed in PBEsol in VASP, 2 runs (1 to 9 atoms): 65 to 1,198 s each on 32 vCPUs (Intel Xeon).", "a perfect crystal, relaxed in RPBE in VASP, 2 runs (1 to 9 atoms): 53 to 1,016 s each on 32 vCPUs (AMD EPYC, Intel Xeon).", "a perfect crystal, relaxed in r²SCAN+rVV10 in VASP, 2 runs (1 to 9 atoms): 73 to 1,318 s each on 32 vCPUs (AMD EPYC).", "a reference gas, relaxed in r²SCAN in VASP, with its vibrations, 4 runs (2 atoms): 197 to 355 s each on 16 vCPUs (AMD EPYC, Intel Xeon).", "a reference gas, relaxed in PBEsol in VASP, with its vibrations, 4 runs (2 atoms): 131 to 195 s each on 16 vCPUs (AMD EPYC, Intel Xeon).", "a reference gas, relaxed in RPBE in VASP, with its vibrations, 4 runs (2 atoms): 90 to 185 s each on 16 vCPUs (AMD EPYC).", "a reference gas, relaxed in r²SCAN+rVV10 in VASP, with its vibrations, 4 runs (2 atoms): 550 to 1,448 s each on 16 vCPUs (AMD EPYC).", "single points in r²SCAN and r²SCAN+rVV10 in VASP, with Bader charges by critic2, and r²SCAN's levels on the fine mesh, 9 runs (107 to 109 atoms): 2,813 to 8,926 s each on 32 vCPUs (AMD EPYC, Intel Xeon).", "a PBEsol single point in VASP, on the coarse mesh, 9 runs (107 to 109 atoms): 545 to 1,016 s each on 16 vCPUs (AMD EPYC, Intel Xeon).", "a RPBE single point in VASP, on the coarse mesh, 9 runs (107 to 109 atoms): 841 to 1,187 s each on 16 vCPUs (AMD EPYC, Intel Xeon).", "a search for forms and paths with the learned potential PET-OMat-S 1.0, which only proposes structures (109 atoms): 1,085 s on 8 vCPUs (AMD EPYC).", "a search for forms and paths with the learned potential PET-MAD-S 1.6, which only proposes structures (109 atoms): 1,127 s on 8 vCPUs (AMD EPYC).", "the choice of the next runs, with any further paths from the learned potential PET-OMat-S 1.0, 6 runs: 1 to 3 s each on 4 vCPUs (AMD EPYC).", "a r²SCAN single point in VASP, to screen a proposed structure, 34 runs (107 to 109 atoms): 523 to 1,553 s each on 16 vCPUs (AMD EPYC, Intel Xeon).", "a r²SCAN relaxation in VASP, with the guest's force constants, 4 runs (108 to 109 atoms): 1,816 to 2,740 s each on 32 vCPUs (AMD EPYC).", "a r²SCAN search for a saddle in VASP, with the guest's force constants and a descent to its ends, 4 runs (109 atoms): 1,958 to 5,764 s each on 32 vCPUs (AMD EPYC, Intel Xeon).", "a r²SCAN search for a saddle in VASP, from an elastic band, with the guest's force constants and a descent to its ends, 2 runs (109 atoms): 10,848 to 11,664 s each on 32 vCPUs (AMD EPYC).", "PBEsol single points in VASP, with and without spin, 4 runs (108 to 109 atoms): 1,200 to 1,596 s each on 16 vCPUs (AMD EPYC, Intel Xeon).", "a search for single sites' forms with the learned potential PET-MAD-S 1.6, which only proposes structures, 2 runs (107 atoms): 471 to 826 s each on 4 vCPUs (AMD EPYC).", "a search for single sites' forms with the learned potential PET-OMat-S 1.0, which only proposes structures, 2 runs (107 atoms): 535 to 599 s each on 4 vCPUs (AMD EPYC).", "a r²SCAN relaxation in VASP, 3 runs (107 atoms): 911 to 1,041 s each on 32 vCPUs (AMD EPYC).", "a search for the guest's forms at a vacancy with the learned potential PET-OMat-S 1.0, which only proposes structures, 4 runs (108 atoms): 234 to 323 s each on 8 vCPUs (AMD EPYC, Intel Xeon).", "a search for the guest's forms at a vacancy with the learned potential PET-MAD-S 1.6, which only proposes structures, 2 runs (108 atoms): 315 to 326 s each on 8 vCPUs (AMD EPYC)."]}